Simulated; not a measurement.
{"material": "P2/c Lu₂WO₆(001) on Fm-3m ZrO₂(110)", "family": "junctions of semiconductors and insulators", "design": {"substrate": "ZrO2 Fm-3m", "film": "Lu2WO6", "fit": 1}, "method": "One abrupt interface between two stoichiometric slabs in vacuum, at 0 K, with the film strained to the substrate. Indices are on the axes of each space group's standard setting. Each crystal was relaxed beforehand in r²SCAN+rVV10 in VASP. The learned potential PET-MAD ranked its faces and endings, and with D3 chose the arrangement, and but for magnetic metals and some other magnets set the film's thinning and inner displacements and each slab's far face, which DFT holds as they are. r²SCAN+rVV10 in our DFT code (PAW, 480 eV, dipole correction) relaxed up to 6 Å on each side of the interface, and the same atoms of each slab alone, for up to three pairs of endings. The values are those of the pair with the highest work of separation less the cost of its two cuts, which is the potential's less what the bare slabs gain in DFT. Band edges are those of the unstrained bulk crystals in HSE06, plus any spin–orbit shift from r²SCAN in VASP, lined up by the atoms' potentials in each slab's middle, and followed to the interface along any field there.", "check_against_measurements": {"summary": "The valence offsets were compared with published measurements on 103 pairs, whatever face was measured, and the conduction offsets on 40, many of them derived from measured gaps. They were 0.91 and 0.93 eV off (root mean square). Half of the valence offsets were within 0.38 eV, but 19 missed by over 1 eV, and the worst by 3.9 eV. Sorted afterwards, those with a face that is said to be made neutral by a partly filled plane, or with a warning of a field, did no better than predicting no change, and those with a gap of over 6 eV were about 1.2 eV off. The work and the dipole are unchecked. About a fifth of the library was added after this comparison: most of its magnets, ordered alloys and semimetals, every crystal of over 24 atoms, and those with Pr, Nd or a noble gas.", "properties": {"valence offset": {"bar": "missed, with a mean error in a change of 0.92 eV, against a bar of 0.35 and 1.76 for predicting no change", "least_change_taken_as_resolved": "0.95 eV"}, "conduction offset": {"bar": "missed, with a mean error in a change of 0.70 eV, against a bar of 0.35 and 1.42 for predicting no change", "least_change_taken_as_resolved": "0.95 eV"}}}, "known_limit": "Where our DFT code holds a lanthanide's 4f shell in the core, it uses pslibrary's PAW files with an added f projector. That projector was set by agreement with VASP, so a repeat in VASP isn't wholly independent. Our DFT code often warns that a k-mesh, which is shifted off Γ, lacks the crystal's symmetry. For 107 bulk crystals with that warning, the HSE06 gaps were within 0.1 eV of VASP's. Its effect on the slabs is untested.", "warnings": ["The 4f electrons of Lu are held in the core, as for a trivalent atom, by pslibrary's PAW files with an added f projector that was set by agreement with VASP.", "Only those faces of Lu₂WO₆ that have small cells were tried, so it may have one of lower energy.", "Nothing tests how far the two crystals would react in time, or whether this interface could be grown. Other faces, endings or oxygen contents can give very different values."], "caution": "Some of these results are doubtful; see the notes after them.", "substrate": {"formula": "ZrO2", "space_group": "Fm-3m", "lattice_lengths_A": [5.081, 5.081, 5.081], "face": "(110)", "cells_in_the_ending": 1, "outer_planes_before_relaxing": "ZrO₂, ZrO₂ at 1.8 Å", "on_the_relaxed_bare_face": "each element's outermost atom lies at a depth of 0.0 Å for O and 0.3 Å for Zr", "hse06_gap_eV": 5.0, "r2scan_rvv10_gap_without_spin_orbit_coupling_eV": 3.89, "spin_orbit_coupling_included": true, "bare_ionisation_energy_eV": 6.54, "bare_electron_affinity_eV": 1.55}, "film": {"formula": "Lu2WO6", "space_group": "P2/c", "lattice_lengths_A": [7.454, 5.209, 11.105], "face": "(001)", "cells_in_the_ending": 1, "outer_planes_before_relaxing": "O, LuO at 1.3 Å, WO₂ at 1.7 Å, Lu₂O₂ at 3.1 Å (the cut goes through a plane of LuO₂, and leaves it partly filled, with O)", "on_the_relaxed_bare_face": "each element's outermost atom lies at a depth of 0.0 Å for O, 1.5 Å for Lu and 1.5 Å for W", "note": "The lattice lengths are the unstrained crystal's, and the bare levels the strained film's.", "hse06_gap_eV": 4.74, "r2scan_rvv10_gap_without_spin_orbit_coupling_eV": 3.73, "spin_orbit_coupling_included": true, "bare_ionisation_energy_eV": 8.22, "bare_electron_affinity_eV": 3.48}, "fit": "1 cell of Lu₂WO₆(001) on 2 of ZrO₂(110), with [010] along [001], in 36.5 Å² and 138 atoms; the film is strained by −2.5% and −3.6% in the plane and +2.9% along its normal", "values": {"valence_offset_eV": -0.46, "conduction_offset_eV": -0.72, "work_of_separation_J_per_m2": 3.16, "shortest_distance_across_A": 1.87, "interface_dipole_eV": 1.21, "alignment": "staggered (type II), with the lower conduction edge in Lu₂WO₆ and the higher valence edge in ZrO₂"}, "standard_errors": {"work_of_separation_J_per_m2": 0.04, "interface_dipole_eV": 0.08}, "definitions": {"valence_offset_eV": "The film's valence edge less the substrate's.", "conduction_offset_eV": "The film's conduction edge less the substrate's.", "work_of_separation_J_per_m2": "The energy to part the interface into two relaxed slabs, with the film still strained.", "shortest_distance_across_A": "The shortest distance between an atom of the substrate and one of the film.", "interface_dipole_eV": "How far joining raises the film's levels against the substrate's, from where a common vacuum level puts them.", "standard_errors": "Rough allowances for tied endings, a field in a slab, charge in r²SCAN's bands or a semimetal's gap on the k-mesh. They aren't statistical, and leave out the method's own error."}, "search": ["the learned potential PET-MAD, with D3's dispersion, relaxed 32 placings of 2 pairs of endings, and has a work of separation of 3.16 J/m² for this one", "ZrO₂ ends, before relaxing and in one cell of its face, in ZrO₂, ZrO₂ at 1.8 Å", "Lu₂WO₆ ends, before relaxing and in one cell of its face, in O, LuO at 1.3 Å, WO₂ at 1.7 Å, Lu₂O₂ at 3.1 Å (the cut goes through a plane of LuO₂, and leaves it partly filled, with O)"], "other_endings": ["in the same DFT with Lu₂WO₆ ending in LuO₂, WO₂ at 0.6 Å, Lu₂O₂ at 2.0 Å, O₂ at 2.4 Å, which ranks 0.06 J/m² behind: valence offset −0.47 eV, conduction offset −0.73 eV, dipole +1.05 eV and work of separation 3.23 J/m², with a bare ionisation energy of 8.06 eV for Lu₂WO₆ and W–O nearest across (its joined cell's furthest atom, of O, moved 0.49 Å; less sure, for a rearranged bare slab)", "another pair of endings ties with the first, in this ranking or in the potential's alone, so its values could have come first"], "bonding": "shortest distance across 1.87 Å (W–O, the film's atom first); contacts within 1.17 times their covalent radii and 0.7 Å of both atoms' shortest: W–O 2.7 per nm² at 1.87 Å, O–Zr 11.0 per nm² at 2.00–2.62 Å, Lu–O 5.5 per nm² at 2.22–2.27 Å", "structure": {"cell_A": [[0.0, 5.081, 0.0], [-7.185, 0.0, 0.0], [0.0, 0.0, 56.0]], "symbols": "Zr O O Zr O O Zr O O Zr O O Zr O O Zr O O Zr O O Zr O O Zr O O Zr O O Zr O O Zr O O Zr O O Zr O O Zr O O Zr O O Zr O O Zr O O Zr O O Zr O O Zr O O Zr O O O O Lu O W O O O Lu Lu O O W O O Lu O O O O Lu O W O O O Lu Lu O O W O O Lu O O O O Lu O W O O O Lu Lu O O W O O Lu O O O O Lu O W O O O Lu Lu O O O W O Lu O O", "substrate_atoms": 66, "positions_from_the_learned_potential_A": [[-3.59, 5.08, 7.5], [-1.8, 1.23, 7.24], [-1.8, 3.86, 7.24], [-1.79, 2.54, 8.89], [-3.59, 3.8, 9.07], [-3.59, 1.27, 9.08], [-3.59, 0.0, 10.94], [-1.8, 1.27, 10.87], [-1.8, 3.82, 10.87], [-1.8, 2.54, 12.66], [-3.59, 3.81, 12.66], [-3.59, 1.27, 12.66], [-3.59, 0.0, 14.45], [-1.8, 1.27, 14.45], [-1.8, 3.81, 14.45], [-1.8, 2.54, 16.25], [-3.59, 3.81, 16.25], [-3.59, 1.27, 16.25], [-3.59, 0.0, 18.05], [-1.8, 1.27, 18.05], [-1.8, 3.81, 18.05], [-1.8, 2.54, 19.84], [-3.59, 3.81, 19.84], [-3.59, 1.27, 19.84], [-3.59, 0.02, 21.63], [-1.79, 1.38, 21.71], [-1.8, 3.96, 21.55], [-1.79, 2.51, 23.44], [-3.47, 3.65, 23.43], [-3.77, 1.1, 23.47], [-3.54, 5.02, 25.22], [-1.82, 1.28, 25.07], [-1.77, 3.86, 25.44], [-7.18, 5.08, 7.5], [-5.39, 1.23, 7.24], [-5.39, 3.86, 7.24], [-5.39, 2.54, 8.89], [-7.18, 3.8, 9.07], [-7.18, 1.27, 9.08], [-0.0, 0.0, 10.94], [-5.39, 1.27, 10.87], [-5.39, 3.82, 10.87], [-5.39, 2.54, 12.66], [0.0, 3.81, 12.66], [0.0, 1.27, 12.66], [0.0, 0.0, 14.45], [-5.39, 1.27, 14.45], [-5.39, 3.81, 14.45], [-5.39, 2.54, 16.25], [0.0, 3.81, 16.25], [0.0, 1.27, 16.25], [0.0, 0.0, 18.05], [-5.39, 1.27, 18.05], [-5.39, 3.81, 18.05], [-5.39, 2.54, 19.84], [0.0, 3.81, 19.84], [0.0, 1.27, 19.84], [-7.18, 0.01, 21.63], [-5.39, 1.42, 21.59], [-5.38, 3.95, 21.72], [-5.38, 2.59, 23.44], [-0.11, 3.65, 23.38], [-7.02, 1.13, 23.48], [-0.04, 5.04, 25.2], [-5.37, 1.66, 25.51], [-5.4, 4.21, 24.88], [-5.48, 0.71, 48.76], [-0.18, 3.81, 47.66], [-2.16, 4.92, 47.28], [-0.51, 1.12, 47.3], [-6.01, 5.06, 47.31], [-4.27, 4.14, 47.23], [-2.1, 3.76, 45.61], [-5.58, 1.24, 45.88], [-4.14, 2.82, 45.41], [-0.39, 2.48, 45.72], [-2.57, 1.12, 45.49], [-6.05, 3.87, 45.33], [-2.13, 5.07, 43.95], [-3.84, 4.43, 43.91], [-0.58, 1.24, 43.94], [-5.88, 0.16, 43.69], [-0.89, 3.82, 43.47], [-4.48, 1.9, 43.32], [-2.34, 0.55, 42.21], [-5.79, 3.85, 42.01], [-0.99, 2.26, 41.9], [-6.28, 1.31, 41.65], [-4.65, 2.48, 41.56], [-2.96, 3.17, 41.57], [-0.71, 3.6, 40.22], [-4.29, 1.18, 40.2], [-2.72, 4.72, 39.99], [-6.3, 5.0, 40.01], [-1.15, 1.16, 39.81], [-4.71, 3.6, 39.79], [-0.73, 2.5, 38.47], [-2.46, 3.08, 38.47], [-6.34, 1.33, 38.38], [-4.42, 2.25, 38.12], [-6.75, 3.87, 38.02], [-3.11, 0.49, 37.82], [-0.94, 1.99, 36.69], [-4.48, 3.69, 36.48], [-6.81, 0.24, 36.39], [-4.89, 1.15, 36.13], [-3.31, 5.06, 36.03], [-1.59, 4.49, 36.04], [-6.52, 3.97, 34.71], [-2.9, 1.33, 34.7], [-1.33, 2.85, 34.51], [-4.93, 2.57, 34.49], [-6.94, 1.31, 34.3], [-3.34, 3.97, 34.28], [-6.59, 0.01, 32.94], [-1.09, 4.4, 32.93], [-4.96, 1.18, 32.85], [-3.06, 0.23, 32.6], [-5.44, 3.72, 32.49], [-1.72, 1.94, 32.3], [-6.74, 0.56, 31.17], [-3.15, 3.76, 30.95], [-5.35, 2.31, 30.83], [-3.51, 1.24, 30.62], [-1.89, 2.46, 30.53], [-0.2, 3.12, 30.56], [-5.22, 3.6, 29.08], [-1.55, 1.17, 29.21], [-7.11, 4.75, 28.96], [-3.54, 4.92, 28.95], [-5.44, 1.18, 28.76], [-1.87, 3.61, 28.77], [-6.82, 3.33, 27.08], [-5.32, 2.3, 27.27], [-3.49, 0.93, 27.1], [-1.73, 2.27, 27.05], [-3.92, 3.43, 26.92], [-0.09, 0.79, 27.04]], "relaxed_positions_A": [[-3.59, 5.08, 7.5], [-1.8, 1.23, 7.24], [-1.8, 3.86, 7.24], [-1.79, 2.54, 8.89], [-3.59, 3.8, 9.07], [-3.59, 1.27, 9.08], [-3.59, 0.0, 10.94], [-1.8, 1.27, 10.87], [-1.8, 3.82, 10.87], [-1.8, 2.54, 12.66], [-3.59, 3.81, 12.66], [-3.59, 1.27, 12.66], [-3.59, 0.0, 14.45], [-1.8, 1.27, 14.45], [-1.8, 3.81, 14.45], [-1.8, 2.54, 16.25], [-3.59, 3.81, 16.25], [-3.59, 1.27, 16.25], [-3.59, 0.0, 18.05], [-1.8, 1.27, 18.05], [-1.8, 3.81, 18.05], [-1.8, 2.54, 19.84], [-3.59, 3.81, 19.84], [-3.59, 1.27, 19.84], [-3.59, 0.02, 21.64], [-1.8, 1.38, 21.71], [-1.8, 3.96, 21.55], [-1.79, 2.51, 23.45], [-3.47, 3.66, 23.43], [-3.78, 1.11, 23.49], [-3.54, 5.01, 25.23], [-1.82, 1.26, 25.07], [-1.77, 3.82, 25.42], [-7.18, 5.08, 7.5], [-5.39, 1.23, 7.24], [-5.39, 3.86, 7.24], [-5.39, 2.54, 8.89], [-7.18, 3.8, 9.07], [-7.18, 1.27, 9.08], [-0.0, 0.0, 10.94], [-5.39, 1.27, 10.87], [-5.39, 3.82, 10.87], [-5.39, 2.54, 12.66], [0.0, 3.81, 12.66], [0.0, 1.27, 12.66], [0.0, 0.0, 14.45], [-5.39, 1.27, 14.45], [-5.39, 3.81, 14.45], [-5.39, 2.54, 16.25], [0.0, 3.81, 16.25], [0.0, 1.27, 16.25], [0.0, 0.0, 18.05], [-5.39, 1.27, 18.05], [-5.39, 3.81, 18.05], [-5.39, 2.54, 19.84], [0.0, 3.81, 19.84], [0.0, 1.27, 19.84], [-7.18, 0.02, 21.64], [-5.39, 1.43, 21.59], [-5.38, 3.95, 21.72], [-5.39, 2.59, 23.45], [-0.11, 3.65, 23.38], [-7.01, 1.12, 23.49], [-0.05, 5.01, 25.2], [-5.38, 1.63, 25.54], [-5.39, 4.18, 24.91], [-5.46, 0.7, 48.72], [-0.16, 3.8, 47.61], [-2.14, 4.91, 47.24], [-0.49, 1.11, 47.26], [-5.99, 5.05, 47.27], [-4.25, 4.13, 47.18], [-2.08, 3.75, 45.57], [-5.56, 1.23, 45.84], [-4.12, 2.81, 45.37], [-0.37, 2.47, 45.68], [-2.55, 1.11, 45.45], [-6.03, 3.86, 45.28], [-2.11, 5.06, 43.91], [-3.82, 4.42, 43.87], [-0.56, 1.23, 43.9], [-5.86, 0.15, 43.65], [-0.87, 3.81, 43.43], [-4.46, 1.89, 43.28], [-2.32, 0.54, 42.16], [-5.76, 3.84, 41.97], [-0.97, 2.25, 41.86], [-6.26, 1.3, 41.61], [-4.62, 2.47, 41.52], [-2.94, 3.16, 41.53], [-0.69, 3.59, 40.18], [-4.27, 1.17, 40.16], [-2.7, 4.71, 39.95], [-6.28, 4.99, 39.97], [-1.13, 1.15, 39.77], [-4.69, 3.59, 39.75], [-0.71, 2.5, 38.43], [-2.44, 3.07, 38.43], [-6.32, 1.32, 38.33], [-4.4, 2.24, 38.08], [-6.73, 3.86, 37.98], [-3.08, 0.48, 37.77], [-0.92, 1.98, 36.64], [-4.46, 3.68, 36.44], [-6.79, 0.23, 36.34], [-4.87, 1.14, 36.09], [-3.29, 5.05, 35.99], [-1.57, 4.48, 35.99], [-6.5, 3.96, 34.67], [-2.88, 1.32, 34.65], [-1.31, 2.84, 34.47], [-4.91, 2.56, 34.45], [-6.92, 1.3, 34.26], [-3.32, 3.96, 34.24], [-6.56, -0.0, 32.9], [-1.07, 4.39, 32.89], [-4.93, 1.17, 32.8], [-3.04, 0.22, 32.56], [-5.42, 3.71, 32.44], [-1.7, 1.93, 32.26], [-6.71, 0.55, 31.12], [-3.13, 3.77, 30.92], [-5.34, 2.29, 30.82], [-3.5, 1.24, 30.59], [-1.87, 2.46, 30.5], [-0.17, 3.1, 30.52], [-5.19, 3.58, 29.06], [-1.53, 1.14, 29.19], [-7.11, 4.71, 28.94], [-3.52, 4.91, 28.95], [-5.44, 1.16, 28.73], [-1.86, 3.6, 28.74], [-6.81, 3.25, 27.1], [-5.26, 2.31, 27.28], [-3.48, 0.95, 27.11], [-1.7, 2.24, 27.05], [-3.87, 3.45, 26.94], [-0.18, 0.7, 27.04]], "largest_force_eV_per_A": 0.022}, "notes_on_the_results": {"warnings": ["Lu₂WO₆'s bare levels, and so the dipole, are those of its partly filled plane, and may be far from a real surface's. So may the line-up, where the crystals hardly bond.", "The joined cell has rearranged, moving an atom of O in Lu₂WO₆ by 2.8 Å, and another search could end elsewhere.", "The crystals have begun to react or mix, and the values include that. These atoms have lost at least half of their shortest bonds to their own crystal, and are bonded to the other: 1 O of Lu₂WO₆ (from W to Zr)."]}, "run_times": ["structure search with the learned potential PET-MAD and D3 (138 atoms): 477 s on 16 vCPUs (AMD EPYC).", "r²SCAN+rVV10 potentials and edges of a bulk crystal in our DFT code (3 atoms): 3 s on 16 vCPUs (AMD EPYC).", "HSE06 band edges of a bulk crystal in our DFT code (3 atoms): 7 s on 16 vCPUs (Intel Xeon).", "r²SCAN+rVV10 potentials and edges of a bulk crystal in our DFT code (36 atoms): 31 s on 16 vCPUs (AMD EPYC).", "HSE06 band edges of a bulk crystal in our DFT code (36 atoms): 98 s on 60 vCPUs (AMD EPYC).", "r²SCAN+rVV10 relaxation of a slab in our DFT code, 4 runs (72 to 138 atoms): 264 to 1,931 s each on 16 vCPUs (Intel Xeon).", "r²SCAN+rVV10 single point of a slab in our DFT code, 4 runs (72 to 138 atoms): 119 to 805 s each on 16 vCPUs (Intel Xeon).", "r²SCAN+rVV10 relaxation of a slab in our DFT code (66 atoms): 50 s on 16 vCPUs (AMD EPYC).", "r²SCAN+rVV10 single point of a slab in our DFT code (66 atoms): 37 s on 16 vCPUs (AMD EPYC)."]}